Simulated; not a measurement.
{"property": "nucleation of a metal on a surface: a small cluster, flat against heaped", "metal": "Pd", "atoms": 5, "substrate": "monolayer h-BN", "series": ["Pd clusters on monolayer h-BN, by the number of atoms", "Clusters of 5 atoms on monolayer h-BN, by the metal", "Clusters of 5 Pd atoms, by the substrate"], "slab": "It's one free-standing layer. Its cell has 50 atoms.", "method": "Plane-wave PAW DFT in our DFT code, with a dipole correction, a 2×2 k-mesh and 0.03 eV of Gaussian smearing, from which the energies are extrapolated to none. r²SCAN+rVV10 (cutoff 510 eV) chose the structures. PBEsol (510 eV) and rev-vdW-DF2 (510 eV) relaxed those again wherever they give a value, with no wider search. Each of these has its own lattice constant. In our DFT code each final energy had a search for lower electronic states with collinear spins, which doesn't try every magnetic order. There is no spin–orbit, zero-point or thermal term, and no vibrations were calculated. The free atom is in each method's lowest state, which needn't be the real atom's.", "search": "The learned potentials PET-MAD-S v1.6.0 and PET-OMat-S v1.0.0 (with D3) and a third one relaxed 470 random, grown and altered starts, and any that split or came within 4.3 Å of its periodic image was dropped. r²SCAN+rVV10 at 450 eV on a 1×1 k-mesh shifted off Γ began to relax 23 of their low structures, and went on with 14, of which 5 had the full settings. A potential also chose some of the relaxations' steps, but every structure here ends on DFT's own forces (at most 0.06 eV/Å, or 0.08 in the other relaxed methods).", "definitions": "A cluster is heaped if an atom sits on top of others, or stands over 1.2 Å above one and clearly further from the slab, so an upright one counts. Any other is called flat, and can be tilted, puckered or even three-dimensional. Either may be a saddle. One under which a bond of the slab has parted counts apart, as reacted. Reactions, alloying and defects weren't searched for. But for their difference, the energies are of the lower of flat and heaped, and a positive binding is a gain.", "known_errors": "This method missed our own marks against measurements. In r²SCAN+rVV10, dimers' binding on metals had a median error of 47% (0.09 eV; always guessing the measured median gives 34%), too strong in 6 of 14, with the right sign in 10 of 11 changes over 0.1 eV. Lone atoms' binding, nearly all on metals, had a median error of 26% (0.53 eV; always guessing the measured median gives 15%), too strong in 21 of 26, with the right sign in 48 of 62 changes over 0.1 eV. Whether the flat cluster of six is the lower gave the observed wetting in 50 of 59 pairs, and wrongly said 'wets' in 9 and 'does not wet' in 0, while guessing that metals alone are wetted gets 50. No nitride, silica or passivated face was among these. A search of twice the effort from another seed, on 25 random pairs of this sort, ended over 0.1 eV lower for 8 of 129 structures and as much higher for 1 (by at most 1.2 eV, or 11% of that one's binding against free atoms). It found 6 forms that the first hadn't, and missed 3. With a denser mesh (and a metal one layer thicker) or a wider sheet, the binding per atom of 12 clusters of four against free atoms moved by at most 0.09 eV (2%). Heaped less flat moved by at most 0.11 eV (10% of its mean size), but for one case whose new search missed the lowest heap, by 2.0 eV.", "doubts": ["Bulk Pd is magnetic in r²SCAN+rVV10, which the real metal isn't.", "Some of these results are doubtful; see the notes after them."], "energies_eV": {"binding per atom, against lone adatoms": {"r²SCAN+rVV10": 1.13, "PBEsol": 1.09, "rev-vdW-DF2": 1.03}, "binding of the last atom, against a lone adatom": {"r²SCAN+rVV10": 1.46, "PBEsol": 1.4, "rev-vdW-DF2": 1.36}, "energy per atom over the bulk metal": {"r²SCAN+rVV10": 2.02, "PBEsol": 2.0, "rev-vdW-DF2": 1.87}, "binding per atom, against free atoms": {"r²SCAN+rVV10": 2.42, "PBEsol": 2.44, "rev-vdW-DF2": 2.16}, "binding against two clusters, of 3 and 2 atoms": {"r²SCAN+rVV10": 3.27, "PBEsol": 3.1, "rev-vdW-DF2": 2.96}}, "agreement_on_the_sign": {"binding per atom, against lone adatoms": "all 3 methods agree"}, "changes_of_form": ["In PBEsol the flat cluster became heaped.", "In rev-vdW-DF2 the flat cluster became heaped.", "Of the flat structures that r²SCAN+rVV10 followed, 8 became heaped. So the one that is given may be barely stable, or a saddle."], "structures_in_r²SCAN+rVV10": {"surface_cell_ang": [[12.5, 0.0], [6.25, 10.82]], "flat": {"shape": "planar", "raised_atoms": 0, "distances_between_neighbours_ang": [2.6, 2.61, 2.67, 2.68, 2.68, 2.73, 2.73], "each_atom's_nearest_in_the_slab_ang": ["N 2.41, B 2.49", "B 2.21, N 2.37", "N 2.35, B 2.38", "B 2.21, N 2.38", "N 2.32, B 2.38"], "heights_over_the_clean_slab's_highest_atom_but_H_ang": [2.48, 2.34, 2.39, 2.35, 2.39], "largest_move_of_a_slab_atom_but_H_ang": 0.32, "bader_charge_e": 0.07, "atoms'_Hirshfeld_moments_muB": [0.7, 0.1, 0.4, 0.0, 0.5], "moment_of_the_cell_muB": 2.0, "highest_filled_and_lowest_empty_level_on_the_mesh_from_the_vacuum_eV": [-4.18, -3.97], "binding_within_the_cluster_lifted_off_and_frozen_eV": 8.35, "binding_of_that_frozen_cluster_to_the_slab_eV": 1.77, "distance_to_its_periodic_image_ang": 7.3, "atoms_from_its_middle_ang": ["Pd 0.00 0.96 0.09", "Pd 1.34 -1.42 -0.05", "Pd 2.59 0.95 0.00", "Pd -1.33 -1.42 -0.04", "Pd -2.61 0.93 0.00"], "nearest_slab_atoms_ang": ["B -1.26 -0.56 -2.07", "B 1.25 -0.56 -2.09", "N -2.52 0.18 -2.19", "N 2.51 0.18 -2.21", "N 1.25 -2.01 -2.34", "B -2.50 1.64 -2.27", "N -1.26 -2.01 -2.35", "B 2.50 1.64 -2.27", "N 0.00 0.19 -2.20", "B 0.00 1.64 -2.31", "B 2.50 -2.72 -2.39", "B -2.51 -2.72 -2.39", "B -3.77 -0.55 -2.29", "B 0.00 -2.73 -2.37", "B 3.76 -0.55 -2.31", "N 3.76 2.35 -2.38", "N -3.76 2.35 -2.37", "N 1.25 2.35 -2.42", "N -1.25 2.35 -2.41", "N 3.75 -1.99 -2.38"]}, "heaped": {"shape": "three-dimensional", "raised_atoms": 1, "distances_between_neighbours_ang": [2.54, 2.55, 2.6, 2.6, 2.61, 2.63, 2.68, 2.68, 2.86], "each_atom's_nearest_in_the_slab_ang": ["N 2.33, B 2.43", "N 2.35, B 2.35", "N 3.44", "B 4.51", "N 2.36, B 2.42"], "heights_over_the_clean_slab's_highest_atom_but_H_ang": [2.12, 2.16, 3.23, 4.16, 2.14], "largest_move_of_a_slab_atom_but_H_ang": 0.39, "bader_charge_e": 0.08, "atoms'_Hirshfeld_moments_muB": [0.4, 0.3, 0.4, 0.5, 0.4], "moment_of_the_cell_muB": 2.0, "highest_filled_and_lowest_empty_level_on_the_mesh_from_the_vacuum_eV": [-4.36, -3.79], "binding_within_the_cluster_lifted_off_and_frozen_eV": 10.08, "binding_of_that_frozen_cluster_to_the_slab_eV": 2.02, "distance_to_its_periodic_image_ang": 8.4, "atoms_from_its_middle_ang": ["Pd 1.11 0.90 -0.64", "Pd 1.08 -1.77 -0.60", "Pd -1.07 1.77 0.47", "Pd 0.20 -0.31 1.40", "Pd -1.32 -0.59 -0.62"], "nearest_slab_atoms_ang": ["N 1.56 1.66 -2.80", "N 1.56 -2.67 -2.72", "B 1.55 -1.21 -2.84", "N -2.19 -0.50 -2.81", "B -0.92 -1.23 -2.92", "B 0.30 0.93 -2.93", "B 2.83 0.94 -2.80", "B 0.30 -3.40 -2.76", "B -2.19 0.96 -2.83", "N 0.31 -0.50 -3.16", "B -3.44 -1.23 -2.75", "B 1.56 3.11 -2.75", "N -0.94 -2.68 -2.89", "N 2.82 -0.50 -2.86", "B 2.82 -3.39 -2.68", "N -0.95 1.67 -2.97"]}}, "lone_adatom": {"binding_against_the_free_atom_eV": {"r²SCAN+rVV10": 1.29, "PBEsol": 1.36, "rev-vdW-DF2": 1.13}, "in_r²SCAN+rVV10": {"each_atom's_nearest_in_the_slab_ang": ["N 2.12"], "heights_over_the_clean_slab's_highest_atom_but_H_ang": [2.14], "largest_move_of_a_slab_atom_but_H_ang": 0.08, "bader_charge_e": 0.06, "atoms'_Hirshfeld_moments_muB": [0.0], "moment_of_the_cell_muB": 0.0, "highest_filled_and_lowest_empty_level_on_the_mesh_from_the_vacuum_eV": [-4.57, -2.39]}}, "free_atom's_unpaired_electrons": {"r²SCAN+rVV10": 0.0, "PBEsol": 0.0, "rev-vdW-DF2": 0.0, "HSE06+D3(BJ)": 0.0, "r²SCAN+rVV10 in VASP": 0.0}, "bulk_metal_cohesive_energy_eV": {"r²SCAN+rVV10": 4.44, "PBEsol": 4.44, "rev-vdW-DF2": 4.02}, "clean_slab_in_r²SCAN+rVV10": {"band_edges_from_the_vacuum_on_a_3x3_mesh_through_Gamma_eV": [-6.04, -0.84]}, "other_runs": "Those of the lone adatom, the clean slab and the other references are in this pair's record of two atoms, and each smaller cluster's in its own.", "notes_on_the_results": {"doubts": ["With 5 Pd, a flat structure that was about 0.7 eV lower on the rough settings didn't keep that form as it was relaxed further. So the flat one that is left lies high, and the energies that would rest on it are left out.", "The program questioned the state or energy of the flat cluster of 4 in HSE06+D3(BJ) (changed_filling) and the heaped cluster in PBEsol (unconfirmed_state)."]}, "run_times": ["relaxations with a learned potential, and not DFT, 5 runs (55 atoms): 1 to 13 s each on one shared H100.", "search for a cluster's structures on the learned potential PET-MAD-S v1.6.0 (55 atoms): 325 s on 8 vCPUs (AMD EPYC).", "search for a cluster's structures on the learned potential PET-OMat-S v1.0.0 (55 atoms): 306 s on 8 vCPUs (AMD EPYC).", "r²SCAN+rVV10 points of a first look at a cluster, in our DFT code, 11 runs (55 atoms): 41 to 92 s each on 8 vCPUs (AMD EPYC, AMD EPYC 9755, Intel Xeon).", "r²SCAN+rVV10 points of a first look at a cluster (first steps chosen on PET-OMat-S v1.0.0, corrected to them), in our DFT code, 9 runs (55 atoms): 81 to 145 s each on 8 vCPUs (AMD EPYC 9755, Intel Xeon).", "r²SCAN+rVV10 points of a first look at a cluster (first steps chosen on PET-MAD-S v1.6.0, corrected to them), in our DFT code, 3 runs (55 atoms): 78 to 126 s each on 8 vCPUs (AMD EPYC 9755, Intel Xeon).", "r²SCAN+rVV10 points that relax a cluster (first steps chosen on PET-OMat-S v1.0.0, corrected to them), in our DFT code, 5 runs (55 atoms): 94 to 846 s each on 8 vCPUs (AMD EPYC, Intel Xeon).", "r²SCAN+rVV10 points that relax a cluster (first steps chosen on PET-MAD-S v1.6.0, corrected to them), in our DFT code, 2 runs (55 atoms): 130 to 818 s each on 8 vCPUs (AMD EPYC 9755, Intel Xeon).", "r²SCAN+rVV10 points that relax a cluster, with the search for lower states (first steps chosen on PET-OMat-S v1.0.0, corrected to them), in our DFT code (55 atoms): 621 s on 16 vCPUs (AMD EPYC 9755).", "r²SCAN+rVV10 points that relax a cluster, with the search for lower states (first steps chosen on PET-MAD-S v1.6.0, corrected to them), in our DFT code (55 atoms): 1,172 s on 16 vCPUs (Intel Xeon).", "r²SCAN+rVV10 points that relax a cluster, in our DFT code, 6 runs (55 atoms): 45 to 1,422 s each on 8 vCPUs (AMD EPYC, AMD EPYC 9755, Intel Xeon).", "r²SCAN+rVV10 points that relax a cluster, with the search for lower states, in our DFT code, 5 runs (55 atoms): 313 to 1,169 s each on 16 vCPUs (AMD EPYC, Intel Xeon, Intel Xeon 6975P-C).", "PBEsol points that relax a cluster, with the search for lower states, in our DFT code, 2 runs (55 atoms): 187 to 1,107 s each on 16 vCPUs (AMD EPYC, Intel Xeon).", "rev-vdW-DF2 points that relax a cluster, with the search for lower states, in our DFT code, 2 runs (55 atoms): 550 to 561 s each on 16 vCPUs (AMD EPYC 9755, Intel Xeon).", "r²SCAN+rVV10 single points of a cluster lifted off its slab, with the search for lower states, in our DFT code, 2 runs (5 atoms): 157 to 219 s each on 8 vCPUs (AMD EPYC 9755).", "PBEsol points that relax a cluster, with the search for lower states (first steps chosen on PET-OMat-S v1.0.0, corrected to them), in our DFT code (55 atoms): 166 s on 16 vCPUs (AMD EPYC).", "rev-vdW-DF2 points that relax a cluster, with the search for lower states (first steps chosen on PET-OMat-S v1.0.0, corrected to them), in our DFT code (55 atoms): 286 s on 16 vCPUs (AMD EPYC 9755)."]}